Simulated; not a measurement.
{"formula": "Sr2LuTaO6", "space_group": "P2_1/c", "property": "orbital make-up of the electronic states", "method": {"name": "r²SCAN, with Löwdin's projections of the states", "program": "our DFT code", "known_error": "In our tests on 61 crystals, our DFT code and VASP agreed within 0.05 eV on a centre and 1 point on a share nine times in ten, but another choice of orbitals often changes a share by 10 to 60% of itself, and typically moves a centre by 0.1 eV, or by 0.3 for an early metal's d and 0.7 for a metal's p."}, "notes": ["Our DFT code projects the states on free atoms' orbitals, made orthogonal by Löwdin's method, and our own script averages over energy, so counts and shares are approximate.", "A shell's centre is the mean energy of the middle 80% of its filled states, over all its element's atoms, and its marks are the means around their 10% and 90% points. Its count includes its share of the bonds, so a formally empty shell has one too.", "What a shell has below the lowest energy that is counted, as in the 2s bands of N, O and F, is left out, so its count can be short.", "Energies are from the valence-band top, and states are counted down to −12 eV. A shell may have gaps between its marks, so its centre is a mean and needn't be a level. Weight in a distant band can pull a mark far out, and the centre too.", "The shares of the highest filled and the lowest empty state are means over any states that are degenerate with them. Those within 0.3 eV can differ, since a flatter band nearby can outweigh that state.", "The rest of the states lies in shells that aren't named, such as most elements' outer s, or in no orbital, as between the atoms. Most metals' empty p shells aren't projected on, so their neighbours' counts and shares take in part of that weight.", "The empty d shell of Sr is projected on for the shares, and not for the counts.", "The d shells of Sr and Lu are wide enough to take in part of the neighbours' states, so their weight in the filled states can be too high.", "r²SCAN puts Lu's filled 4f levels too high, so their centre is too shallow, and their share of the highest filled states can be too high.", "These states are calculated without spin–orbit coupling, which would split Lu 4f and Ta 5d.", "The remaining notes are on the crystal's structure and ground state.", "In a wide-gap oxide of Ti, V, Nb, Ta, Mo or W, the gap in r²SCAN is typically 0 to 15% below the measured edge of absorption, by our tests.", "With spin–orbit coupling a gap in r²SCAN is usually too narrow, so it needn't be nearer the real one than the gap without."], "caution": "The crystal's structure or ground state is in some doubt; see the notes after the results.", "values": {"filled_shells": {"Lu 5d": {"electrons_per_atom": 1.3, "centre_eV": -2.49, "lower_mark_eV": -3.9, "upper_mark_eV": -1.1}, "Lu 4f": {"electrons_per_atom": 14.0, "centre_eV": -1.27, "lower_mark_eV": -1.8, "upper_mark_eV": -0.6}, "Ta 5d": {"electrons_per_atom": 2.4, "centre_eV": -3.4, "lower_mark_eV": -4.0, "upper_mark_eV": -2.4}, "O 2p": {"electrons_per_atom": 5.1, "centre_eV": -1.87, "lower_mark_eV": -3.7, "upper_mark_eV": -0.4}}, "shares_within_0.3_eV_of_the_valence_band_top_percent": {"O 2p": 77, "Lu 4f": 19, "Sr 4d": 1, "Lu 5d": 1, "the rest": 2}, "shares_within_0.3_eV_of_the_conduction_band_bottom_percent": {"Ta 5d": 61, "Lu 5d": 22, "O 2p": 8, "Sr 4d": 7, "the rest": 2}, "shares_of_the_highest_filled_state_percent": {"O 2p": 76, "Lu 4f": 21, "Sr 4d": 1, "the rest": 2}, "shares_of_the_lowest_empty_state_percent": {"Ta 5d": 60, "Lu 5d": 25, "Sr 4d": 7, "O 2p": 7, "the rest": 1}}, "structure": {"cell": {"a": 5.776, "b": 5.824, "c": 10.007, "beta": 125.11}, "sites": [["Sr", "4e", 0.2567, 0.0317, 0.7499], ["Lu", "2a", 0, 0, 0], ["Ta", "2d", 0.5, 0, 0.5], ["O", "4e", 0.1886, 0.0189, 0.2627], ["O", "4e", 0.2652, 0.7027, 0.038], ["O", "4e", 0.3396, 0.2262, 0.0403]], "relaxed_in": "r²SCAN", "starting_structure": "a guess, made by putting other elements into another crystal's structure, and relaxing or resizing it with learned potentials"}, "ground_state": {"method": "r²SCAN", "program": "our DFT code", "energy_above_hull_meV_per_atom": 0, "magnetic_order": "none"}, "notes_on_the_results": {"notes": ["The remaining notes are on the crystal's structure and ground state.", "Learned potentials relaxed some other structures of this formula and put them higher, and DFT didn't calculate them, so one may still be lower."]}, "run_times": {"this_property": ["Our DFT code, r²SCAN single point with density of states, 2 runs (20 atoms, 75 k-points, 700-point k-mesh for the density of states): 46 to 48 s each on 16 vCPUs (Intel Xeon).", "Of these, the runs added for the analysis of the shells (methods run: r²SCAN) used 13 vCPU-minutes.", "Of these, the runs added for the analysis of the band edges (methods run: r²SCAN) used 12 vCPU-minutes.", "A calculation may also rest on runs that weren't added for it."]}}